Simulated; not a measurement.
{"formula": "Fr2RaP2O6", "space_group": "R-3m", "property": "orbital make-up of the electronic states", "method": {"name": "r²SCAN, with Löwdin's projections of the states", "program": "our DFT code", "known_error": "In our tests on 61 crystals, our DFT code and VASP agreed within 0.05 eV on a centre and 1 point on a share nine times in ten, but another choice of orbitals often changes a share by 10 to 60% of itself, and typically moves a centre by 0.1 eV, or by 0.3 for an early metal's d and 0.7 for a metal's p."}, "notes": ["Our DFT code projects the states on free atoms' orbitals, made orthogonal by Löwdin's method, and our own script averages over energy, so counts and shares are approximate.", "A shell's centre is the mean energy of the middle 80% of its filled states, over all its element's atoms, and its marks are the means around their 10% and 90% points. Its count includes its share of the bonds, so a formally empty shell has one too.", "What a shell has below the lowest energy that is counted, as in the 2s bands of N, O and F, is left out, so its count can be short.", "Energies are from the valence-band top, and states are counted down to −12 eV. A shell may have gaps between its marks, so its centre is a mean and needn't be a level. Weight in a distant band can pull a mark far out, and the centre too.", "The shares of the highest filled and the lowest empty state are means over any states that are degenerate with them. Those within 0.3 eV can differ, since a flatter band nearby can outweigh that state.", "The empty d shell of Ra is projected on for the shares, and not for the counts.", "The d shell of Ra is wide enough to take in part of the neighbours' states, so its weight in the filled states can be too high.", "The values leave out spin–orbit coupling.", "The remaining notes are on the crystal's structure and ground state.", "Nearly all the compounds of Fr and Ra from which the hull is built are copies of like elements' compounds, so a missing competing phase is likelier than usual.", "The gap in r²SCAN is typically 20 to 30% too narrow, by our tests."], "caution": "Some of these results are doubtful; see the notes after them.", "values": {"filled_shells": {"P 3p": {"electrons_per_atom": 1.5, "centre_eV": -5.0, "lower_mark_eV": -8.5, "upper_mark_eV": -1.8}, "O 2p": {"electrons_per_atom": 5.2, "centre_eV": -2.62, "lower_mark_eV": -5.9, "upper_mark_eV": -0.7}}, "shares_within_0.3_eV_of_the_valence_band_top_percent": {"O 2p": 67, "P 3p": 10, "Ra 6d": 3, "the rest": 19}, "shares_within_0.3_eV_of_the_conduction_band_bottom_percent": {"P 3p": 6, "Ra 6d": 6, "O 2p": 4, "the rest": 84}, "shares_of_the_highest_filled_state_percent": {"O 2p": 69, "P 3p": 10, "the rest": 21}, "shares_of_the_lowest_empty_state_percent": {"P 3p": 7, "Ra 6d": 5, "O 2p": 3, "the rest": 85}}, "structure": {"cell": {"a": 6.471, "c": 18.497}, "sites": [["Fr", "6c", 0, 0, 0.2305], ["Ra", "3a", 0, 0, 0], ["P", "6c", 0, 0, 0.4406], ["O", "18h", 0.1313, 0.8687, 0.5834]], "relaxed_in": "r²SCAN", "starting_structure": "a guess, made by putting other elements into another crystal's structure, with its cell estimated from like compounds, by learned potentials and a fit to DFT's volumes"}, "ground_state": {"method": "r²SCAN", "program": "our DFT code", "energy_above_hull_meV_per_atom": 10, "magnetic_order": "none"}, "notes_on_the_results": {"notes": ["The rest of the states lies in shells that aren't named, such as most elements' outer s, or in no orbital, as between the atoms. At the conduction-band bottom it is so large that the named shells are a poor description. Most metals' empty p shells aren't projected on, so their neighbours' counts and shares take in part of that weight."]}, "run_times": {"this_property": ["Our DFT code, r²SCAN single point with density of states, 2 runs (11 atoms, 5×5×5 k-mesh, 11×11×11 k-mesh for the density of states): 20 to 26 s each on 16 vCPUs (Intel Xeon).", "Of these, the runs added for the analysis of the shells (methods run: r²SCAN) used 5.3 vCPU-minutes.", "Of these, the runs added for the analysis of the band edges (methods run: r²SCAN) used 6.9 vCPU-minutes.", "A calculation may also rest on runs that weren't added for it."]}}